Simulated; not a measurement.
{"title": "Ordered monolayers of R–COOH (R = 1H,1H,2H,2H-perfluorohexyl) on bare RuAl(110)", "method": "Plane-wave PAW DFT in VASP 6.6.1, at 0 K with no vibrations. rev-vdW-DF2 relaxed the structures, and r²SCAN+rVV10, optB88-vdW and BEEF-vdW are single points on those. The three vdW-DFs use VASP's recommended PAW datasets at 500 eV, and r²SCAN+rVV10 harder ones at 600 eV. The single points have real-space projectors, a dipole correction and on a metal a finer mesh of k-points than the relaxations. Smearing is Gaussian, of 0.15 eV on a metal and otherwise 0.03, and energies are extrapolated to none. At each density, rigid molecules with extended chains were packed from random starts, the learned potential PET-MAD-S with D3 relaxed and varied the best of those, and DFT relaxed the lowest few. The free molecule is the lowest of up to four conformers, with its chain extended.", "known_errors": "This kind of calculation missed our marks against measured monolayers, each of which was compared at its measured density, or else at the one with the lowest energy per molecule. For 33 layers the change of work function was off by 0.5 to 0.6 eV (69 to 87%, by the functional), mostly too negative, which is about as poor as guessing one value. Only 8 of those were measured from a clean face, and there rev-vdW-DF2 was off by 0.4 eV (56%). The tilts of 22 were off by 23° (109%), mostly too large. The thicknesses of 13 were off by 18%, and the densities of 18 by 19%, both mostly too small. The energies are unchecked. A second, harder search of 55 random layers found a packing over 0.1 eV lower for 3 of them, by up to 0.3 eV (16%). It moved their changes of work function, which depend strongly on the packing, by about 0.14 eV (12%) on average, and by up to 1.6 eV. Finer k-points moved 16 layers' energies by at most 0.02 eV (0.3% on average). The layer is a perfect crystal with at most three molecules in its cell, on a flat face. So small a cell can space the heads unevenly, which overstates a layer's crowding. A real layer has disordered chains, domains and pinholes, and may rebuild the face, as thiolates do on Cu, Ag and Au by binding adatoms. The search started from the stated form of the head, with acidic protons free to move, so another form may be lower. No barrier to forming the layer, or to its falling apart, was calculated. The energies leave out the entropy that a gas loses on binding, and any solvent, so they don't by themselves say which density forms. ", "face": {"name": "bare RuAl(110)", "made": "The slab was cut from the bulk crystal, with 4 atomic layers. The lowest 2 are held at the bulk's places. It keeps the lattice constants of r²SCAN+rVV10, and was relaxed again in each layer's own cell.", "caveat": "In r²SCAN+rVV10 this slab is slightly lower with weak magnetic moments, which may be an artefact of the functional."}, "molecule": {"formula": "C₇H₅F₉O₂", "smiles": "OC(=O)CCC(F)(F)C(F)(F)C(F)(F)C(F)(F)F", "R": "1H,1H,2H,2H-perfluorohexyl"}, "equation": "R–COOH → RCOO* + ½ H₂", "notation": "* marks what is on the face, and a negative energy is downhill from the clean face and the gas. A tilt is from the face's normal, and the thickness runs from the clean face's highest atom to each molecule's highest, both other than H, and is averaged over the cell's molecules. The change of work function is that of the vacuum level over the face, against that under the slab.", "layers": [{"molecules_per_nm²": 3.19, "area_per_molecule_Å²": 31.3, "molecules_in_the_cell": 2, "k_points": "4×8", "energy_of_the_equation_per_molecule_eV": {"rev-vdW-DF2": -1.7, "r²SCAN+rVV10": -1.84, "optB88-vdW": -2.01, "BEEF-vdW": -1.52}, "energy_per_area_in_rev-vdW-DF2_eV_per_nm²": -5.4, "change_of_work_function_eV": {"rev-vdW-DF2": 0.82, "r²SCAN+rVV10": 0.83, "optB88-vdW": 0.88, "BEEF-vdW": 0.98}, "work_function_of_the_clean_slab_eV": {"rev-vdW-DF2": 4.96, "r²SCAN+rVV10": 4.82, "optB88-vdW": 4.92, "BEEF-vdW": 4.91}, "tilt_of_each_tail_degrees": [48, 34], "thickness_Å": 10.0, "gauche_bonds_within_the_cell's_tails": 0, "each_molecule's_bonds_to_the_face_Å": ["O–Ru 2.10, O–Ru 2.12", "O–Ru 2.10, O–Ru 2.12"], "packings_relaxed_with_the_potential": 80, "DFT's_other_packings_above_it_eV_per_molecule": [0.04, 0.17]}, {"molecules_per_nm²": 2.66, "area_per_molecule_Å²": 37.6, "molecules_in_the_cell": 1, "k_points": "6×8", "energy_of_the_equation_per_molecule_eV": {"rev-vdW-DF2": -1.59, "r²SCAN+rVV10": -1.72, "optB88-vdW": -1.94, "BEEF-vdW": -1.37}, "energy_per_area_in_rev-vdW-DF2_eV_per_nm²": -4.2, "change_of_work_function_eV": {"rev-vdW-DF2": -0.78, "r²SCAN+rVV10": -0.82, "optB88-vdW": -0.75, "BEEF-vdW": -0.69}, "work_function_of_the_clean_slab_eV": {"rev-vdW-DF2": 4.95, "r²SCAN+rVV10": 4.81, "optB88-vdW": 4.91, "BEEF-vdW": 4.91}, "tilt_of_each_tail_degrees": [63], "thickness_Å": 8.1, "gauche_bonds_within_the_cell's_tails": 0, "each_molecule's_bonds_to_the_face_Å": ["O–Al 1.90, O–Ru 2.13"], "packings_relaxed_with_the_potential": 70, "DFT's_other_packings_above_it_eV_per_molecule": [0.0, 0.04]}, {"molecules_per_nm²": 2.28, "area_per_molecule_Å²": 43.9, "molecules_in_the_cell": 2, "k_points": "4×6", "energy_of_the_equation_per_molecule_eV": {"rev-vdW-DF2": -1.69, "r²SCAN+rVV10": -1.83, "optB88-vdW": -1.98, "BEEF-vdW": -1.42}, "energy_per_area_in_rev-vdW-DF2_eV_per_nm²": -3.9, "change_of_work_function_eV": {"rev-vdW-DF2": -0.09, "r²SCAN+rVV10": -0.11, "optB88-vdW": -0.07, "BEEF-vdW": 0.02}, "work_function_of_the_clean_slab_eV": {"rev-vdW-DF2": 4.95, "r²SCAN+rVV10": 4.82, "optB88-vdW": 4.93, "BEEF-vdW": 4.92}, "tilt_of_each_tail_degrees": [88, 41], "thickness_Å": 8.0, "gauche_bonds_within_the_cell's_tails": 0, "each_molecule's_bonds_to_the_face_Å": ["O–Al 1.93, O–Ru 2.14", "O–Ru 2.11, O–Ru 2.12"], "packings_relaxed_with_the_potential": 80, "DFT's_other_packings_above_it_eV_per_molecule": [0.05, 0.06]}], "between_the_densities": {"molecules_per_nm²_with_the_lowest_energy_per_molecule": {"rev-vdW-DF2": 3.19, "r²SCAN+rVV10": 3.19, "optB88-vdW": 3.19, "BEEF-vdW": 3.19}, "one_density_is_within_0.05_eV_of_the_lowest_in_every_method": true, "energy_of_each_added_molecule_eV": {"from 2.28 to 2.66 per nm²": {"rev-vdW-DF2": -1.0, "r²SCAN+rVV10": -1.1, "optB88-vdW": -1.7, "BEEF-vdW": -1.1}, "from 2.66 to 3.19 per nm²": {"rev-vdW-DF2": -2.2, "r²SCAN+rVV10": -2.4, "optB88-vdW": -2.3, "BEEF-vdW": -2.2}}, "note": "An added molecule's energy is a small difference between two layers, which magnifies their errors several times."}, "structure_of_one_layer": {"molecules_per_nm²": 3.19, "cell_Å": [[-8.93, 8.42, 0.0], [-2.977, -4.21, 0.0], [0.0, 0.0, 36.0]], "atoms_Å": ["Ru -2.98 2.10 1.00 held", "Al -4.47 4.21 1.00 held", "Ru -5.95 4.21 3.10 held", "Al -7.44 2.10 3.10 held", "Ru -8.92 2.12 5.21", "Al -7.42 4.22 5.24", "Ru -8.86 4.22 7.38", "Al -7.43 6.39 7.29", "Ru -8.93 6.31 1.00 held", "Al -1.49 0.00 1.00 held", "Ru -2.98 0.00 3.10 held", "Al -4.47 -2.10 3.10 held", "Ru -2.98 2.10 5.21", "Al -4.45 -0.00 5.19", "Ru -5.95 -0.00 7.25", "Al -4.47 2.11 7.34", "Ru -2.98 -2.10 1.00 held", "Al -4.47 0.00 1.00 held", "Ru -5.95 0.00 3.10 held", "Al -4.47 2.10 3.10 held", "Ru -5.94 2.11 5.21", "Al -4.48 4.21 5.19", "Ru -5.96 4.22 7.42", "Al -7.42 2.08 7.28", "Ru -8.93 2.10 1.00 held", "Al -10.42 4.21 1.00 held", "Ru 0.00 0.00 3.10 held", "Al -1.49 -2.10 3.10 held", "Ru -2.99 -2.12 5.21", "Al -1.51 -0.01 5.24", "Ru -2.97 -0.01 7.43", "Al -4.48 -2.08 7.29", "Ru -5.95 2.10 1.00 held", "Al -7.44 4.21 1.00 held", "Ru -8.93 4.21 3.10 held", "Al -7.44 6.31 3.10 held", "Ru -8.93 6.31 5.22", "Al -10.42 4.21 5.23", "Ru -3.06 -4.23 7.39", "Al -1.51 -2.19 7.28", "O -8.58 4.13 9.49", "C -7.45 4.10 10.07", "O -6.31 4.26 9.50", "C -7.42 3.79 11.54", "C -6.56 2.54 11.78", "C -6.58 2.15 13.24", "F -7.83 1.68 13.60", "F -6.31 3.24 14.04", "C -5.56 1.03 13.60", "F -4.29 1.52 13.38", "F -5.76 -0.02 12.73", "C -5.64 0.47 15.06", "F -6.71 -0.37 15.14", "F -5.81 1.49 15.95", "C -4.37 -0.33 15.50", "F -4.64 -1.04 16.62", "F -3.34 0.51 15.76", "F -4.00 -1.19 14.52", "H -6.97 4.64 12.08", "H -8.44 3.65 11.91", "H -5.51 2.73 11.48", "H -6.93 1.68 11.19", "O -2.63 -0.09 9.51", "C -1.49 -0.12 10.08", "O -0.35 -0.09 9.49", "C -1.52 -0.19 11.59", "C -0.18 -0.63 12.21", "C -0.34 -0.81 13.70", "F -1.29 -1.78 13.97", "F -0.78 0.36 14.28", "C 0.97 -1.23 14.43", "F 1.98 -0.39 14.02", "F 1.28 -2.50 14.00", "C 0.95 -1.23 15.99", "F -0.11 -1.98 16.41", "F 0.79 0.06 16.42", "C 2.23 -1.79 16.68", "F 2.07 -1.69 18.02", "F 3.32 -1.09 16.32", "F 2.42 -3.09 16.37", "H -1.80 0.80 11.97", "H -2.34 -0.87 11.88", "H 0.60 0.11 12.01", "H 0.15 -1.59 11.78"]}, "run_times": ["rev-vdW-DF2 relaxation of a molecule in VASP, with the learned potential PET-MAD-S choosing the steps, 2 runs (23 atoms): 776 to 960 s each on 32 vCPUs (AMD EPYC).", "single points of a molecule in VASP, in rev-vdW-DF2, optB88-vdW, BEEF-vdW (23 atoms): 309 s on 32 vCPUs (AMD EPYC).", "single points of a molecule in VASP, in r²SCAN+rVV10 (23 atoms): 320 s on 32 vCPUs (AMD EPYC).", "rev-vdW-DF2 relaxation of a molecule in VASP, with the learned potential PET-MAD-S choosing the steps (2 atoms): 160 s on 8 vCPUs (AMD EPYC).", "single points of a molecule in VASP, in rev-vdW-DF2, optB88-vdW, BEEF-vdW (2 atoms): 206 s on 8 vCPUs (AMD EPYC).", "single points of a molecule in VASP, in r²SCAN+rVV10 (2 atoms): 183 s on 8 vCPUs (AMD EPYC).", "search over packings with the learned potential PET-MAD-S and D3, 2 runs (84 to 100 atoms): 384 to 616 s each on 32 vCPUs (AMD EPYC, Intel Xeon).", "rev-vdW-DF2 relaxation in VASP, with the learned potential PET-MAD-S choosing the steps, 9 runs (56 to 100 atoms): 1,352 to 14,198 s each on 32 vCPUs (AMD EPYC, Intel Xeon).", "rev-vdW-DF2 relaxation in VASP, with the learned potential PET-MAD-S choosing the steps, 8 runs (24 to 46 atoms): 554 to 5,428 s each on 16 vCPUs (AMD EPYC, Intel Xeon).", "single points in VASP, in rev-vdW-DF2, optB88-vdW, BEEF-vdW, 6 runs (56 to 100 atoms): 3,814 to 6,716 s each on 32 vCPUs (AMD EPYC, Intel Xeon).", "single points in VASP, in rev-vdW-DF2, optB88-vdW, BEEF-vdW, 4 runs (24 to 46 atoms): 1,461 to 4,123 s each on 16 vCPUs (AMD EPYC, Intel Xeon).", "single points in VASP, in r²SCAN+rVV10, 6 runs (24 to 100 atoms): 1,793 to 14,766 s each on 32 vCPUs (AMD EPYC, Intel Xeon).", "single points in VASP, in rev-vdW-DF2, with spin, 2 runs (84 to 100 atoms): 1,203 to 1,793 s each on 32 vCPUs (AMD EPYC).", "search over packings with the learned potential PET-MAD-S and D3 (46 atoms): 203 s on 16 vCPUs (AMD EPYC).", "single points in VASP, in rev-vdW-DF2, with spin (46 atoms): 1,157 s on 16 vCPUs (AMD EPYC)."]}